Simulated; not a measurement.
{"series": "Local modes of C_Al–La_Al in α-Al₂O₃, by charge", "what_changes": "the charge", "about": "These values are gathered from the members' own records, and the series may have further members that aren't given here. A pair of members is compared in the methods that have both. The methods disagree on it if two put it in opposite orders, each by more than any stated margin, and it's otherwise too close to tell if one is within that margin. Signs are counted likewise. A percentage is null where the mean size is within the margin. Agreement between methods doesn't show that they're right.", "quantities": [{"quantity": "the harmonic wavenumber of the highest local vibrational mode of the defect's light atoms and their neighbours, in cm⁻¹", "methods_and_checks": ["Plane-wave PAW DFT in VASP, by finite displacements, in cells of 64 to 224 sites. Each method relaxes the defect itself, on one fixed lattice. A mode counts as local only outside the host's phonon bands, so a defect with none may still vibrate faster than one whose mode lies in a gap between them. Another method's value is for the mode that is highest in r²SCAN, though it may not be that method's own highest. It's r²SCAN's value times their ratio, which may be from a smaller cell or fewer k-points. A small v is a vacancy. For modes of heavier atoms, r²SCAN passed a check against 45 measured lines in semiconductors, with none in an oxide. It found no mode for one. Its harmonic values of the rest were 2.0% off on average and 9% at worst, and its changes between defects in one host were 8% off, with the right sign in 269 of the 270 that were over 3%. HSE06 was about 2% off, and PBEsol and RPBE 3 to 4% too low."], "members": [{"member": "-2", "note": "In r²SCAN it lies 20% above the host's phonon bands. The light atom with the largest share is C (53%), which is nearest to O at 1.41 Å and O at 1.45 Å.", "r²SCAN": 1056.0, "HSE06": 1101.0, "PBEsol": 1045.0, "RPBE": 1035.0}, {"member": "-1", "note": "In r²SCAN it lies 28% above the host's phonon bands. The light atom with the largest share is C (56%), which is nearest to O at 1.35 Å and O at 1.36 Å.", "r²SCAN": 1126.0, "HSE06": 1188.0, "PBEsol": 1087.0, "RPBE": 1082.0}, {"member": "0", "note": "In r²SCAN it lies 48% above the host's phonon bands. The light atom with the largest share is C (69%), which is nearest to O at 1.33 Å and O at 1.34 Å.", "r²SCAN": 1300.0, "HSE06": 1345.0, "PBEsol": 1292.0, "RPBE": 1281.0}, {"member": "+1", "note": "In r²SCAN it lies 65% above the host's phonon bands. The light atom with the largest share is C (74%), which is nearest to O at 1.28 Å and O at 1.30 Å.", "r²SCAN": 1443.0, "HSE06": 1489.0, "PBEsol": 1432.0, "RPBE": 1420.0}, {"member": "+2", "note": "In r²SCAN it lies 64% above the host's phonon bands. The light atom with the largest share is C (75%), which is nearest to O at 1.29 Å and O at 1.29 Å.", "r²SCAN": 1440.0, "HSE06": 1487.0, "PBEsol": 1428.0, "RPBE": 1416.0}], "agreement": {"margin": 10.0, "all methods": {"on_each_member's_sign": {"agree": 5, "disagree": 0}, "on_each_pair's_order": {"agree": 9, "disagree": 0, "too_close_to_tell": 1}}, "HSE06 against r²SCAN": {"on_each_member's_sign": {"agree": 5, "disagree": 0}, "on_each_pair's_order": {"agree": 9, "disagree": 0, "too_close_to_tell": 1}, "mean_difference": 49.0, "mean_absolute_difference_as_percent_of_the_mean_size": 3.8, "mean_absolute_difference_in_changes_between_members_as_percent_of_their_mean_size": 3.3}, "PBEsol against r²SCAN": {"on_each_member's_sign": {"agree": 5, "disagree": 0}, "on_each_pair's_order": {"agree": 9, "disagree": 0, "too_close_to_tell": 1}, "mean_difference": -16.2, "mean_absolute_difference_as_percent_of_the_mean_size": 1.3, "mean_absolute_difference_in_changes_between_members_as_percent_of_their_mean_size": 5.8}, "RPBE against r²SCAN": {"on_each_member's_sign": {"agree": 5, "disagree": 0}, "on_each_pair's_order": {"agree": 9, "disagree": 0, "too_close_to_tell": 1}, "mean_difference": -26.2, "mean_absolute_difference_as_percent_of_the_mean_size": 2.1, "mean_absolute_difference_in_changes_between_members_as_percent_of_their_mean_size": 4.9}}}]}